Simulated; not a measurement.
{"formula": "Y5PdIn2", "space_group": "Pbam", "property": "Bader charges", "method": {"name": "r²SCAN, with Bader's analysis of the density", "program": "our DFT code", "known_error": "In our tests on over 100 crystals, our DFT code's and VASP's mean charges of an element differed by 0.01 e in the median, and by about 0.3 e at most, in perchlorates, where our DFT code's match a calculation with all the electrons."}, "notes": ["Sites are numbered by element in the order of the structure's list, and are given only where an element's atoms differ by 0.05 e or more.", "A Bader charge is not an oxidation state: in a salt it's usually smaller, and in an alloy it also counts how the atoms share the space.", "Our own script averages the atoms' charges, and gives any maximum of the density on a bond between two like atoms of a non-metal or metalloid to those atoms.", "Electrons between the atoms, as in an electride, count as an atom's unless the density has a maximum there."], "structure": {"cell": {"a": 7.2, "b": 12.627, "c": 4.837}, "sites": [["Y", "2a", 0, 0, 0], ["Y", "4g", 0.124, 0.2862, 0], ["Y", "4h", 0.1817, 0.5846, 0.5], ["Pd", "2c", 0, 0.5, 0], ["In", "4h", 0.1059, 0.8396, 0.5]], "relaxed_in": "r²SCAN", "starting_structure": "a guess, made by putting other elements into a known structure and scaling its cell"}, "values": {"mean_charges_e": {"Y": 1.41, "Pd": -2.55, "In": -2.26}, "charges_of_unlike_sites_e": {"Y1": 1.32, "Y2": 1.45, "Y3": 1.42}, "mean_basin_volumes_Å3": {"Y": 19.4, "Pd": 38.2, "In": 42.3}}, "ground_state": {"method": "r²SCAN", "program": "our DFT code", "energy_above_hull_meV_per_atom": 40, "magnetic_order": "none"}, "run_times": {"this_property": ["Our DFT code, r²SCAN single point with Bader charges (16 atoms, 210 k-points): 19 s on 16 vCPUs (Intel Xeon)."]}}